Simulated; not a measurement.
{"material": "Pnma GeS(100) on Pnnm FeSe₂(001)", "family": "junctions of semiconductors and insulators", "design": {"substrate": "FeSe2", "film": "GeS", "fit": 1}, "method": "One abrupt interface between two stoichiometric slabs in vacuum, at 0 K, with the film strained to the substrate. Indices are on the axes of each space group's standard setting. Each crystal was relaxed beforehand in r²SCAN+rVV10 in VASP. The learned potential PET-MAD ranked its faces and endings, and with D3 chose the arrangement, and but for magnetic metals and some other magnets set the film's thinning and inner displacements and each slab's far face, which DFT holds as they are. r²SCAN+rVV10 in our DFT code (PAW, 480 eV, dipole correction) relaxed up to 6 Å on each side of the interface, and the same atoms of each slab alone, for up to three pairs of endings. The values are those of the pair with the highest work of separation less the cost of its two cuts, which is the potential's less what the bare slabs gain in DFT. Band edges are those of the unstrained bulk crystals in HSE06, plus any spin–orbit shift, lined up by the atoms' potentials in each slab's middle, and followed to the interface along any field there. The spin–orbit shifts of FeSe₂ and GeS are from r²SCAN in VASP.", "check_against_measurements": {"summary": "The valence offsets were compared with published measurements on 103 pairs, whatever face was measured, and the conduction offsets on 40, many of them derived from measured gaps. They were 0.91 and 0.93 eV off (root mean square). Half of the valence offsets were within 0.38 eV, but 19 missed by over 1 eV, and the worst by 3.9 eV. Sorted afterwards, those with a face that is said to be made neutral by a partly filled plane, or with a warning of a field, did no better than predicting no change, and those with a gap of over 6 eV were about 1.2 eV off. The work and the dipole are unchecked. About a fifth of the library was added after this comparison: most of its magnets, ordered alloys and semimetals, every crystal of over 24 atoms, and those with Pr, Nd or a noble gas.", "properties": {"valence offset": {"bar": "missed, with a mean error in a change of 0.92 eV, against a bar of 0.35 and 1.76 for predicting no change", "least_change_taken_as_resolved": "0.95 eV"}, "conduction offset": {"bar": "missed, with a mean error in a change of 0.70 eV, against a bar of 0.35 and 1.42 for predicting no change", "least_change_taken_as_resolved": "0.95 eV"}}}, "warnings": ["Nothing tests how far the two crystals would react in time, or whether this interface could be grown. Other faces, endings or oxygen contents can give very different values."], "caution": "Some of these results are doubtful; see the notes after them.", "substrate": {"formula": "FeSe2", "space_group": "Pnnm", "lattice_lengths_A": [4.77, 5.745, 3.572], "face": "(001)", "cells_in_the_ending": 1, "outer_planes_before_relaxing": "FeSe₂, FeSe₂ at 1.8 Å", "on_the_relaxed_bare_face": "each element's outermost atom lies at a depth of 0.0 Å for Se and 0.3 Å for Fe", "hse06_gap_eV": 1.55, "r2scan_rvv10_gap_without_spin_orbit_coupling_eV": 0.79, "spin_orbit_coupling_included": true, "bare_ionisation_energy_eV": 5.61, "bare_electron_affinity_eV": 4.06}, "film": {"formula": "GeS", "space_group": "Pnma", "lattice_lengths_A": [10.519, 3.602, 4.409], "face": "(100)", "cells_in_the_ending": 1, "outer_planes_before_relaxing": "GeS, GeS at 2.5 Å", "on_the_relaxed_bare_face": "each element's outermost atom lies at a depth of 0.0 Å for Ge and 0.3 Å for S", "note": "The lattice lengths are the unstrained crystal's, and the bare levels the strained film's.", "hse06_gap_eV": 1.69, "r2scan_rvv10_gap_without_spin_orbit_coupling_eV": 1.3, "spin_orbit_coupling_included": true, "bare_ionisation_energy_eV": 5.2, "bare_electron_affinity_eV": 3.52}, "fit": "5 cells of GeS(100) on 3 of FeSe₂(001), with [011] along [010], in 82.2 Å² and 217 atoms; the film is strained by +2.6% and +0.9% in the plane and −0.8% along its normal", "values": {"valence_offset_eV": 0.06, "conduction_offset_eV": 0.19, "work_of_separation_J_per_m2": 0.45, "shortest_distance_across_A": 2.69, "interface_dipole_eV": -0.35, "alignment": "between types I and II, as the two valence edges are nearly level"}, "standard_errors": {}, "definitions": {"valence_offset_eV": "The film's valence edge less the substrate's.", "conduction_offset_eV": "The film's conduction edge less the substrate's.", "work_of_separation_J_per_m2": "The energy to part the interface into two relaxed slabs, with the film still strained.", "shortest_distance_across_A": "The shortest distance between an atom of the substrate and one of the film.", "interface_dipole_eV": "How far joining raises the film's levels against the substrate's, from where a common vacuum level puts them."}, "search": ["the learned potential PET-MAD, with D3's dispersion, relaxed 32 placings, and has a work of separation of 0.49 J/m² for this one", "FeSe₂ ends, before relaxing and in one cell of its face, in FeSe₂, FeSe₂ at 1.8 Å", "GeS ends, before relaxing and in one cell of its face, in GeS, GeS at 2.5 Å"], "other_endings": [], "bonding": "shortest distance across 2.69 Å (Ge–Fe, the film's atom first); contacts within 1.17 times their covalent radii and 0.7 Å of both atoms' shortest: Ge–Fe 2.4 per nm² at 2.69–2.71 Å", "structure": {"cell_A": [[0.0, 5.745, 0.0], [-14.311, 0.0, 0.0], [0.0, 0.0, 61.44]], "symbols": "Fe Se Se Fe Se Se Fe Se Se Fe Se Se Fe Se Se Fe Se Se Fe Se Se Fe Se Se Fe Se Se Fe Se Se Fe Se Se Fe Se Se Fe Se Se Fe Se Se Fe Se Se Fe Se Se Fe Se Se Fe Se Se Fe Se Se Fe Se Se Fe Se Se Fe Se Se Fe Se Se Fe Se Se Fe Se Se Fe Se Se Fe Se Se Fe Se Se Fe Se Se Fe Se Se Fe Se Se Fe Se Se Fe Se Se Fe Se Se Fe Se Se Fe Se Se Fe Se Se Fe Se Se Fe Se Se Ge S S Ge Ge S S Ge Ge S S Ge Ge S S Ge Ge S S Ge Ge S S Ge Ge S S Ge Ge S S Ge Ge S S Ge Ge S S Ge Ge S S Ge Ge S S Ge Ge S S Ge Ge S S Ge Ge S S Ge Ge S S Ge Ge S S Ge Ge S S Ge Ge S S Ge Ge S S Ge Ge S S Ge Ge S S Ge Ge S S Ge Ge S S Ge Ge S S Ge", "substrate_atoms": 117, "positions_from_the_learned_potential_A": [[-9.54, 5.74, 7.13], [-5.73, 3.68, 6.83], [-8.58, 2.06, 6.84], [-7.15, 2.87, 8.62], [-8.15, 4.96, 8.68], [-6.16, 0.78, 8.69], [-9.54, 5.74, 10.43], [-5.79, 3.62, 10.42], [-8.52, 2.13, 10.42], [-7.16, 2.87, 12.21], [-8.17, 4.99, 12.21], [-6.14, 0.75, 12.21], [-9.54, 0.0, 14.0], [-5.79, 3.62, 14.0], [-8.52, 2.12, 14.0], [-7.16, 2.87, 15.78], [-8.17, 4.99, 15.78], [-6.14, 0.75, 15.78], [-9.54, 0.0, 17.57], [-5.79, 3.62, 17.57], [-8.52, 2.12, 17.57], [-7.16, 2.87, 19.35], [-8.17, 4.99, 19.35], [-6.14, 0.75, 19.35], [-9.54, 0.0, 21.14], [-5.79, 3.62, 21.14], [-8.52, 2.12, 21.14], [-7.16, 2.87, 22.92], [-8.17, 4.99, 22.92], [-6.14, 0.75, 22.92], [-9.55, 5.73, 24.72], [-5.78, 3.62, 24.69], [-8.54, 2.12, 24.7], [-7.16, 2.86, 26.46], [-8.17, 4.96, 26.47], [-6.16, 0.76, 26.43], [-9.51, 5.69, 28.13], [-5.74, 3.68, 28.16], [-8.57, 2.04, 28.2], [-4.77, 5.74, 7.13], [-0.96, 3.68, 6.83], [-3.81, 2.06, 6.84], [-2.38, 2.87, 8.62], [-3.38, 4.96, 8.68], [-1.39, 0.78, 8.69], [-4.77, 5.74, 10.43], [-1.02, 3.62, 10.42], [-3.75, 2.13, 10.42], [-2.39, 2.87, 12.21], [-3.4, 4.99, 12.21], [-1.37, 0.75, 12.21], [-4.77, 0.0, 14.0], [-1.02, 3.62, 14.0], [-3.75, 2.12, 14.0], [-2.39, 2.87, 15.78], [-3.4, 4.99, 15.78], [-1.37, 0.75, 15.78], [-4.77, 0.0, 17.57], [-1.02, 3.62, 17.57], [-3.75, 2.12, 17.57], [-2.39, 2.87, 19.35], [-3.4, 4.99, 19.35], [-1.37, 0.75, 19.35], [-4.77, 0.0, 21.14], [-1.02, 3.62, 21.14], [-3.75, 2.12, 21.14], [-2.39, 2.87, 22.92], [-3.4, 4.99, 22.92], [-1.37, 0.75, 22.92], [-4.76, 0.01, 24.7], [-1.01, 3.63, 24.72], [-3.74, 2.13, 24.71], [-2.37, 2.9, 26.51], [-3.38, 5.01, 26.46], [-1.36, 0.78, 26.54], [-4.79, 0.03, 28.03], [-0.99, 3.69, 28.28], [-3.84, 2.11, 28.2], [-14.31, 5.74, 7.13], [-10.5, 3.68, 6.83], [-13.35, 2.06, 6.84], [-11.92, 2.87, 8.62], [-12.92, 4.96, 8.68], [-10.93, 0.78, 8.69], [-14.31, 5.74, 10.43], [-10.56, 3.62, 10.42], [-13.29, 2.13, 10.42], [-11.93, 2.87, 12.21], [-12.94, 4.99, 12.21], [-10.91, 0.75, 12.21], [0.0, 0.0, 14.0], [-10.56, 3.62, 14.0], [-13.29, 2.12, 14.0], [-11.93, 2.87, 15.78], [-12.94, 4.99, 15.78], [-10.91, 0.75, 15.78], [0.0, 0.0, 17.57], [-10.56, 3.62, 17.57], [-13.29, 2.12, 17.57], [-11.93, 2.87, 19.35], [-12.94, 4.99, 19.35], [-10.91, 0.75, 19.35], [0.0, 0.0, 21.14], [-10.56, 3.62, 21.14], [-13.29, 2.12, 21.14], [-11.93, 2.87, 22.92], [-12.94, 4.99, 22.92], [-10.91, 0.75, 22.92], [-14.31, 0.01, 24.73], [-10.57, 3.62, 24.72], [-13.29, 2.12, 24.72], [-11.93, 2.86, 26.51], [-12.95, 4.99, 26.53], [-10.92, 0.73, 26.51], [-0.01, 0.04, 28.23], [-10.48, 3.61, 28.24], [-13.35, 2.12, 28.24], [-6.3, 4.62, 54.61], [-8.74, 4.71, 54.3], [-5.89, 4.15, 52.29], [-6.31, 1.76, 51.99], [-7.07, 5.52, 49.31], [-7.49, 3.14, 49.01], [-4.64, 2.56, 46.96], [-7.07, 2.64, 46.67], [-6.38, 4.73, 44.1], [-8.82, 4.81, 43.79], [-5.95, 4.24, 41.75], [-6.38, 1.86, 41.44], [-7.07, 5.52, 38.87], [-7.49, 3.14, 38.58], [-4.64, 2.56, 36.53], [-7.07, 2.64, 36.23], [-6.37, 4.64, 33.59], [-8.77, 4.8, 33.06], [-5.84, 4.1, 31.33], [-6.35, 1.78, 30.94], [-3.44, 1.18, 54.61], [-5.88, 1.26, 54.3], [-3.02, 0.7, 52.29], [-3.45, 4.06, 51.99], [-4.2, 2.07, 49.31], [-4.63, 5.44, 49.01], [-1.78, 4.86, 46.96], [-4.21, 4.94, 46.67], [-3.52, 1.28, 44.1], [-5.95, 1.36, 43.79], [-3.09, 0.79, 41.75], [-3.52, 4.16, 41.44], [-4.2, 2.07, 38.87], [-4.63, 5.44, 38.58], [-1.78, 4.86, 36.53], [-4.21, 4.94, 36.23], [-3.41, 1.1, 33.57], [-5.84, 1.23, 33.25], [-3.03, 0.59, 31.2], [-3.39, 3.92, 31.0], [-12.03, 0.03, 54.61], [-0.15, 0.11, 54.3], [-11.61, 5.29, 52.29], [-12.04, 2.91, 51.99], [-12.79, 0.92, 49.31], [-13.21, 4.29, 49.01], [-10.36, 3.71, 46.96], [-12.79, 3.79, 46.67], [-12.11, 0.13, 44.1], [-0.23, 0.21, 43.79], [-11.68, 5.39, 41.75], [-12.11, 3.01, 41.44], [-12.79, 0.92, 38.87], [-13.21, 4.29, 38.58], [-10.36, 3.71, 36.53], [-12.79, 3.79, 36.23], [-12.02, 0.01, 33.41], [-0.12, 5.71, 32.95], [-11.6, 5.38, 31.05], [-11.95, 2.81, 30.87], [-0.58, 3.47, 54.61], [-3.01, 3.56, 54.3], [-0.16, 3.0, 52.29], [-0.59, 0.62, 51.99], [-1.34, 4.37, 49.31], [-1.77, 1.99, 49.01], [-13.23, 1.42, 46.96], [-1.34, 1.49, 46.67], [-0.66, 3.58, 44.1], [-3.09, 3.66, 43.79], [-0.23, 3.09, 41.75], [-0.66, 0.71, 41.44], [-1.34, 4.37, 38.87], [-1.77, 1.99, 38.58], [-13.23, 1.42, 36.53], [-1.34, 1.49, 36.23], [-0.54, 3.38, 33.56], [-2.98, 3.48, 33.32], [-0.16, 2.84, 31.27], [-0.7, 0.62, 30.65], [-9.16, 2.33, 54.61], [-11.6, 2.41, 54.3], [-8.75, 1.85, 52.29], [-9.17, 5.21, 51.99], [-9.93, 3.22, 49.31], [-10.35, 0.84, 49.01], [-7.5, 0.27, 46.96], [-9.93, 0.34, 46.67], [-9.24, 2.43, 44.1], [-11.68, 2.51, 43.79], [-8.82, 1.94, 41.75], [-9.24, 5.3, 41.44], [-9.93, 3.22, 38.87], [-10.35, 0.84, 38.58], [-7.5, 0.27, 36.53], [-9.93, 0.34, 36.23], [-9.22, 2.43, 33.65], [-11.6, 2.42, 33.32], [-8.75, 1.99, 31.35], [-9.22, 5.47, 30.74]], "relaxed_positions_A": [[-9.54, 5.74, 7.13], [-5.73, 3.68, 6.83], [-8.58, 2.06, 6.84], [-7.15, 2.87, 8.62], [-8.15, 4.96, 8.68], [-6.16, 0.78, 8.69], [-9.54, 5.74, 10.43], [-5.79, 3.62, 10.42], [-8.52, 2.13, 10.42], [-7.16, 2.87, 12.21], [-8.17, 4.99, 12.21], [-6.14, 0.75, 12.21], [-9.54, 0.0, 14.0], [-5.79, 3.62, 14.0], [-8.52, 2.12, 14.0], [-7.16, 2.87, 15.78], [-8.17, 4.99, 15.78], [-6.14, 0.75, 15.78], [-9.54, 0.0, 17.57], [-5.79, 3.62, 17.57], [-8.52, 2.12, 17.57], [-7.16, 2.87, 19.35], [-8.17, 4.99, 19.35], [-6.14, 0.75, 19.35], [-9.54, 0.0, 21.14], [-5.79, 3.62, 21.14], [-8.52, 2.12, 21.14], [-7.16, 2.87, 22.92], [-8.17, 4.99, 22.92], [-6.14, 0.75, 22.92], [-9.54, 5.74, 24.7], [-5.78, 3.62, 24.7], [-8.53, 2.12, 24.7], [-7.16, 2.87, 26.47], [-8.17, 4.96, 26.46], [-6.15, 0.77, 26.42], [-9.54, 5.7, 28.12], [-5.75, 3.67, 28.22], [-8.54, 2.07, 28.24], [-4.77, 5.74, 7.13], [-0.96, 3.68, 6.83], [-3.81, 2.06, 6.84], [-2.38, 2.87, 8.62], [-3.38, 4.96, 8.68], [-1.39, 0.78, 8.69], [-4.77, 5.74, 10.43], [-1.02, 3.62, 10.42], [-3.75, 2.13, 10.42], [-2.39, 2.87, 12.21], [-3.4, 4.99, 12.21], [-1.37, 0.75, 12.21], [-4.77, 0.0, 14.0], [-1.02, 3.62, 14.0], [-3.75, 2.12, 14.0], [-2.39, 2.87, 15.78], [-3.4, 4.99, 15.78], [-1.37, 0.75, 15.78], [-4.77, 0.0, 17.57], [-1.02, 3.62, 17.57], [-3.75, 2.12, 17.57], [-2.39, 2.87, 19.35], [-3.4, 4.99, 19.35], [-1.37, 0.75, 19.35], [-4.77, 0.0, 21.14], [-1.02, 3.62, 21.14], [-3.75, 2.12, 21.14], [-2.39, 2.87, 22.92], [-3.4, 4.99, 22.92], [-1.37, 0.75, 22.92], [-4.76, 0.0, 24.68], [-1.02, 3.62, 24.72], [-3.74, 2.13, 24.71], [-2.37, 2.88, 26.51], [-3.38, 4.99, 26.45], [-1.35, 0.77, 26.52], [-4.78, 0.03, 28.02], [-0.99, 3.64, 28.31], [-3.82, 2.11, 28.26], [-14.31, 5.74, 7.13], [-10.5, 3.68, 6.83], [-13.35, 2.06, 6.84], [-11.92, 2.87, 8.62], [-12.92, 4.96, 8.68], [-10.93, 0.78, 8.69], [-14.31, 5.74, 10.43], [-10.56, 3.62, 10.42], [-13.29, 2.13, 10.42], [-11.93, 2.87, 12.21], [-12.94, 4.99, 12.21], [-10.91, 0.75, 12.21], [0.0, 0.0, 14.0], [-10.56, 3.62, 14.0], [-13.29, 2.12, 14.0], [-11.93, 2.87, 15.78], [-12.94, 4.99, 15.78], [-10.91, 0.75, 15.78], [0.0, 0.0, 17.57], [-10.56, 3.62, 17.57], [-13.29, 2.12, 17.57], [-11.93, 2.87, 19.35], [-12.94, 4.99, 19.35], [-10.91, 0.75, 19.35], [0.0, 0.0, 21.14], [-10.56, 3.62, 21.14], [-13.29, 2.12, 21.14], [-11.93, 2.87, 22.92], [-12.94, 4.99, 22.92], [-10.91, 0.75, 22.92], [-14.31, 0.01, 24.72], [-10.57, 3.62, 24.71], [-13.29, 2.13, 24.71], [-11.92, 2.86, 26.5], [-12.95, 4.98, 26.5], [-10.92, 0.75, 26.47], [0.02, 0.01, 28.21], [-10.49, 3.59, 28.27], [-13.32, 2.12, 28.27], [-6.25, 4.56, 54.59], [-8.69, 4.64, 54.29], [-5.84, 4.08, 52.27], [-6.26, 1.7, 51.97], [-7.02, 5.45, 49.29], [-7.44, 3.07, 49.0], [-4.59, 2.5, 46.95], [-7.02, 2.57, 46.65], [-6.33, 4.66, 44.08], [-8.77, 4.74, 43.77], [-5.91, 4.17, 41.74], [-6.34, 1.79, 41.43], [-7.02, 5.45, 38.86], [-7.44, 3.07, 38.56], [-4.59, 2.5, 36.51], [-7.02, 2.57, 36.22], [-6.39, 4.65, 33.68], [-8.78, 4.77, 33.13], [-5.85, 4.11, 31.41], [-6.38, 1.8, 30.97], [-3.39, 1.11, 54.59], [-5.83, 1.2, 54.29], [-2.98, 0.63, 52.27], [-3.4, 4.0, 51.97], [-4.16, 2.01, 49.29], [-4.58, 5.37, 49.0], [-1.73, 4.8, 46.95], [-4.16, 4.87, 46.65], [-3.47, 1.21, 44.08], [-5.91, 1.29, 43.77], [-3.04, 0.72, 41.74], [-3.47, 4.09, 41.43], [-4.16, 2.01, 38.86], [-4.58, 5.37, 38.56], [-1.73, 4.8, 36.51], [-4.16, 4.87, 36.22], [-3.45, 1.13, 33.63], [-5.87, 1.24, 33.29], [-3.07, 0.63, 31.27], [-3.43, 3.94, 31.05], [-11.98, -0.04, 54.59], [-0.1, 0.05, 54.29], [-11.56, 5.23, 52.27], [-11.99, 2.85, 51.97], [-12.74, 0.86, 49.29], [-13.17, 4.22, 49.0], [-10.32, 3.65, 46.95], [-12.75, 3.72, 46.65], [-12.06, 0.06, 44.08], [-0.18, 0.14, 43.77], [-11.63, 5.32, 41.74], [-12.06, 2.94, 41.43], [-12.74, 0.86, 38.86], [-13.17, 4.22, 38.56], [-10.32, 3.65, 36.51], [-12.75, 3.72, 36.22], [-12.01, 0.02, 33.41], [-0.12, 5.74, 32.98], [-11.59, 5.36, 31.03], [-11.98, 2.81, 30.92], [-0.53, 3.41, 54.59], [-2.97, 3.49, 54.29], [-0.11, 2.93, 52.27], [-0.54, 0.55, 51.97], [-1.29, 4.3, 49.29], [-1.72, 1.92, 49.0], [-13.18, 1.35, 46.95], [-1.3, 1.42, 46.65], [-0.61, 3.51, 44.08], [-3.04, 3.59, 43.77], [-0.18, 3.02, 41.74], [-0.61, 0.64, 41.43], [-1.29, 4.3, 38.86], [-1.72, 1.92, 38.56], [-13.18, 1.35, 36.51], [-1.3, 1.42, 36.22], [-0.54, 3.42, 33.6], [-2.99, 3.5, 33.37], [-0.16, 2.89, 31.31], [-0.74, 0.66, 30.73], [-9.12, 2.26, 54.59], [-11.55, 2.34, 54.29], [-8.7, 1.78, 52.27], [-9.13, 5.15, 51.97], [-9.88, 3.16, 49.29], [-10.3, 0.78, 49.0], [-7.45, 0.2, 46.95], [-9.88, 0.27, 46.65], [-9.2, 2.36, 44.08], [-11.63, 2.44, 43.77], [-8.77, 1.87, 41.74], [-9.2, 5.24, 41.43], [-9.88, 3.16, 38.86], [-10.3, 0.78, 38.56], [-7.45, 0.2, 36.51], [-9.88, 0.27, 36.22], [-9.22, 2.41, 33.72], [-11.62, 2.4, 33.39], [-8.8, 1.96, 31.4], [-9.19, 5.43, 30.77]], "largest_force_eV_per_A": 0.057}, "notes_on_the_results": {"warnings": ["Alone, the slab of FeSe₂ has states deep in its gap, as a face that isn't fully reconstructed does. Its bare levels, the dipole and the work may therefore be far from a real surface's, and so may the line-up where the crystals hardly bond.", "The joined cell has next to no gap in r²SCAN, so the offsets depend on how the states there are filled.", "The comparison with measurements had no search of the whole zone, and took every spin–orbit shift from r²SCAN, so it doesn't test how the edges of FeSe₂ are found here."]}, "run_times": ["structure search with the learned potential PET-MAD and D3 (217 atoms): 336 s on 16 vCPUs (AMD EPYC).", "r²SCAN+rVV10 potentials and edges of a bulk crystal in our DFT code, 2 runs (6 to 8 atoms): 6 s each on 16 vCPUs (AMD EPYC, Intel Xeon).", "HSE06 band edges of a bulk crystal in our DFT code, 2 runs (6 to 8 atoms): 6 to 12 s each on 16 vCPUs (AMD EPYC).", "r²SCAN+rVV10 relaxation of a slab in our DFT code, 3 runs (100 to 217 atoms): 117 to 1,350 s each on 16 vCPUs (AMD EPYC).", "r²SCAN+rVV10 single point of a slab in our DFT code, 3 runs (100 to 217 atoms): 56 to 407 s each on 16 vCPUs (AMD EPYC).", "HSE06 band edges of FeSe₂, at listed points and over the zone, in our DFT code (6 atoms): 11 s on 16 vCPUs (AMD EPYC).", "HSE06 band edges of GeS, at listed points and over the zone, in our DFT code (8 atoms): 12 s on 16 vCPUs (AMD EPYC)."]}